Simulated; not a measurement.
{"formula": "Ra3Tc2O8", "space_group": "R-3m", "property": "magnetic ground state among collinear orders", "method": {"name": "r²SCAN", "program": "dft", "known_error": "On insulators without a U in our tests, it told rightly whether a magnet has a net moment or is an antiferromagnet in 124 of 135, missed measured ordered moments by 0.4 μB on average, and gave an order to 9 of 22 that really have none."}, "notes": ["The moments are spins alone, and a site's is that within a sphere whose radius is about 0.4 of its atom's shortest bond. That holds only a third to three quarters of a 4d or 5d ion's spin.", "A label such as O1 counts that element's sites, in the structure's order.", "The values with spin–orbit coupling rest on a further run, with no atom moved and the spins started along c. All the others leave it out.", "Nearly all the compounds of Ra from which the hull is built are copies of like elements' compounds, so a missing competing phase is likelier than usual."], "caution": "Some of these results are doubtful; see the notes after them.", "structure": {"cell": {"a": 6.034, "c": 22.141}, "sites": [["Ra", "3a", 0, 0, 0], ["Ra", "6c", 0, 0, 0.2034], ["Tc", "6c", 0, 0, 0.4058], ["O", "6c", 0, 0, 0.324], ["O", "18h", 0.169, 0.831, 0.1015]], "relaxed_in": "r²SCAN", "starting_structure": "a guess, made by putting other elements into another crystal's structure, with its cell estimated from like compounds, by learned potentials and a fit to DFT's volumes"}, "values": {"magnetic_order": "antiferromagnetic", "kind_of_order_is_decided_in_this_method": true, "net_moment_μB_per_formula_unit": 0.0, "site_moments_μB": {"Tc": [0.87, -0.87], "O1": [0.11, -0.11], "O2": [0.12, -0.12]}, "with_spin_orbit": {"sizes_of_spin_moments_μB": {"Tc": 0.87}}, "without_it_on_the_same_k_points": {"sizes_of_spin_moments_μB": {"Tc": 0.87}}, "list_of_orders": [{"order": "the ground state's order (spins opposed in all of the Tc–Tc pairs at 4.17 Å and 1/3 at 4.74 Å)", "energy_meV_per_magnetic_atom": -5.9}, {"order": "spins opposed in all of the Tc–Tc pairs at 4.17 Å and 2/3 at 4.74 Å", "energy_meV_per_magnetic_atom": -5.6}, {"order": "spins opposed in none of the Tc–Tc pairs at 4.17 Å and 1/3 at 4.74 Å", "energy_meV_per_magnetic_atom": -4.4}, {"order": "spins opposed in none of the Tc–Tc pairs at 4.17 Å and 2/3 at 4.74 Å", "energy_meV_per_magnetic_atom": -4.4}, {"order": "parallel spins", "energy_meV_per_magnetic_atom": 0}]}, "ground_state": {"method": "r²SCAN", "program": "dft", "energy_above_hull_meV_per_atom": 23}, "notes_on_the_results": {"notes": ["By their coarse meshes of k-points, the list's energies can be several meV off.", "Spins are opposed in all of the Tc–Tc pairs at 4.17 Å and in 1/3 at 4.74 Å. The spins form alternating (102) layers, 1.6 Å apart.", "This is the lowest state found from nine collinear starts. The list's distances and energies, per Tc, are from rougher runs with fewer k-points, on the structure relaxed from parallel spins. With the full k-points, and relaxed only where that promised a gain, this state lies 5.8 meV per Tc below parallel spins. Relaxing this order promised next to no gain, so its structure is the one to which the parallel start relaxed. The list leaves out further states, from −2.8 up.", "Without a U, the gap in r²SCAN of a compound with moments on an open d shell can be several times too narrow."]}}